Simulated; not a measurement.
{"material": "P6₃/mmc Ho(10-10) on R-3 ZnSnF₆(01-12)", "family": "metals on semiconductors and insulators", "design": {"substrate": "ZnSnF6", "film": "Ho", "fit": 1}, "method": "One abrupt interface between two stoichiometric slabs in vacuum, at 0 K, with the film strained to the substrate. The bulk runs that line the slabs up are on that build too, but HSE06's edges are from an earlier one, and keep the places that they have there against the middle of r²SCAN+rVV10's gap. Indices are on the axes of each space group's standard setting. Each crystal was relaxed beforehand in r²SCAN+rVV10 in VASP. The learned potential PET-MAD ranked its faces and endings, and with D3 chose the arrangement, and but for magnetic metals and some other magnets set the film's thinning and inner displacements and each slab's far face, which DFT holds as they are. On earlier builds of our DFT code (PAW, 480 eV, dipole correction), r²SCAN+rVV10 first relaxed up to 6 Å on each side of the interface, and the same atoms of each slab alone, for up to three pairs of endings. The values are those of the pair with the highest work of separation less the cost of its two cuts, which is the potential's less what the bare slabs gain in DFT. Band edges are those of the unstrained bulk crystals in HSE06, plus any spin–orbit shift, lined up by the atoms' potentials in each slab's middle, and followed to the interface along any field there. The spin–orbit shifts of ZnSnF₆ are from r²SCAN in VASP.", "check_against_measurements": {"summary": "The barriers were compared with published measurements on 249 pairs, whatever face was measured and with a pair's two barriers related by its measured gap, and were 0.45 eV off for electrons and 0.53 for holes (root mean square), with the largest misses on wide gaps. Their differences between two substrates under one metal beat predicting none, though for electrons only narrowly without the gaps of over 5 eV, but those between two metals on one substrate didn't: they were 0.44 eV off against 0.38, though 70% of those measured at 0.2 eV or more had the right sign. The works were compared with those of 62 pairs, mostly from liquid drops on ceramics or glass and then raised by 28% (the median by which the solid metals' calculated surface energies exceed their liquids' measured surface tensions), and were 0.76 J/m² too high on average, most of all on nitrides, SiC and diamond, and their differences were worse than predicting none (1.04 against 0.54 J/m²). The dipole is unchecked. Where two metals' barriers were calculated to differ by 0.65 eV or more, the measured difference was typically a third of that, so a ranking of metals is the calculation's, and may not hold in real contacts. The 25 electron barriers that were calculated at 0.6 eV or less, with 1.5 eV or more for holes, were 0.5 eV too low on average. About a fifth of the library was added after this comparison: most of its magnets, ordered alloys and semimetals, every crystal of over 24 atoms, and those with Pr, Nd or a noble gas. Eleven electron barriers with those metals, seven of them Cr's, were then 0.77 eV off, or 0.43 without Cr on BN, which was 2.2 eV too low. Three more were stopped unfinished.", "properties": {"electron barrier": {"bar": "missed, with an error in a change of substrate of 0.63 eV, against a bar of 0.40 and 1.31 for predicting no change", "least_change_taken_as_resolved": "0.65 eV"}, "hole barrier": {"bar": "missed, with an error in a change of substrate of 0.80 eV, against a bar of 0.40 and 1.71 for predicting no change", "least_change_taken_as_resolved": "0.8 eV"}}, "failed": {"a barrier's change between two metals on one substrate": "an error of 0.44 eV, against a bar of 0.40 and 0.38 for predicting no change", "work of separation": "an error in a change of 1.04 J/m², against a bar of 0.45 and 0.54 for predicting no change"}}, "known_limit": "Against measurements of liquid metals on crystals with a gap, this method's works of separation did worse than predicting no change. They are those of ideal, clean faces, and can be many times the measured ones, above all on diamond, SiC and nitrides. Our DFT code often warns that a k-mesh, which is shifted off Γ, lacks the crystal's symmetry. For 107 bulk crystals with that warning, the HSE06 gaps were within 0.1 eV of VASP's. Its effect on the slabs is untested.", "warnings": ["Nothing tests how far the two crystals would react in time, or whether this interface could be grown. Other faces, endings or oxygen contents can give very different values."], "caution": "Some of these results are doubtful; see the notes after them.", "substrate": {"formula": "ZnSnF6", "space_group": "R-3", "lattice_lengths_A": [5.0, 5.0, 13.991], "face": "(01-12)", "cells_in_the_ending": 1, "outer_planes_before_relaxing": "F, F₂ at 1.3 Å, ZnSn at 1.8 Å, F₂ at 2.4 Å (the cut goes through a plane of F₂, and leaves it partly filled, with F)", "on_the_relaxed_bare_face": "each element's outermost atom lies at a depth of 0.0 Å for F, 1.7 Å for Sn and 2.0 Å for Zn", "hse06_gap_eV": 6.33, "r2scan_rvv10_gap_without_spin_orbit_coupling_eV": 4.59, "spin_orbit_coupling_included": true, "bare_ionisation_energy_eV": 11.92, "bare_electron_affinity_eV": 5.6}, "film": {"formula": "Ho", "space_group": "P6_3/mmc", "lattice_lengths_A": [3.595, 3.595, 5.544], "face": "(10-10)", "cells_in_the_ending": 1, "outer_planes_before_relaxing": "Ho, Ho at 1.0 Å", "note": "The lattice lengths are the unstrained crystal's, and the bare levels the strained film's.", "bare_work_function_eV": 3.51}, "fit": "4 cells of Ho(10-10) on 3 of ZnSnF₆(01-12), with [0001] along [01-1-1], in 82.3 Å² and 152 atoms; the film is strained by +4.3% and −1.1% in the plane and −1.2% along its normal", "values": {"electron_barrier_eV": 0.8, "hole_barrier_eV": 5.53, "work_of_separation_J_per_m2": 7.18, "shortest_distance_across_A": 2.09, "interface_dipole_eV": -2.89}, "standard_errors": {}, "definitions": {"electron_barrier_eV": "The substrate's conduction edge less the Fermi level.", "hole_barrier_eV": "The Fermi level less the substrate's valence edge.", "work_of_separation_J_per_m2": "The energy to part the interface into two relaxed slabs, with the film still strained.", "shortest_distance_across_A": "The shortest distance between an atom of the substrate and one of the film.", "interface_dipole_eV": "How far joining raises the film's levels against the substrate's, from where a common vacuum level puts them."}, "search": ["the learned potential PET-MAD, with D3's dispersion, relaxed 32 placings, and has a work of separation of 4.47 J/m² for this one", "ZnSnF₆ ends, before relaxing and in one cell of its face, in F, F₂ at 1.3 Å, ZnSn at 1.8 Å, F₂ at 2.4 Å (the cut goes through a plane of F₂, and leaves it partly filled, with F)", "Ho ends, before relaxing and in one cell of its face, in Ho, Ho at 1.0 Å", "the potential has no spin, and was given Y in place of Ho"], "other_endings": [], "bonding": "shortest distance across 2.09 Å (Ho–F, the film's atom first); contacts within 1.17 times their covalent radii and 0.7 Å of both atoms' shortest: Ho–F 55.9 per nm² at 2.09–2.66 Å", "structure": {"cell_A": [[0.0, 5.485, 0.0], [-15.0, 0.0, 0.0], [0.0, 0.0, 43.2]], "symbols": "F F F Zn Sn F F F F F F Zn Sn F F F F F F Zn Sn F F F F F F Zn Sn F F F F F F Zn Sn F F F F F F Zn Sn F F F F F F Zn Sn F F F F F F Zn Sn F F F F F F Zn Sn F F F F F F Zn Sn F F F F F F Zn Sn F F F F F F Zn Sn F F F F F F Zn Sn F F F F F F Zn Sn F F F F F F Zn Sn F F F Ho Ho Ho Ho Ho Ho Ho Ho Ho Ho Ho Ho Ho Ho Ho Ho Ho Ho Ho Ho Ho Ho Ho Ho Ho Ho Ho Ho Ho Ho Ho Ho", "substrate_atoms": 120, "positions_from_the_learned_potential_A": [[-6.79, 4.76, 6.66], [-8.51, 2.9, 7.91], [-9.15, 0.16, 7.97], [-4.99, 1.8, 8.6], [-7.52, 4.57, 8.4], [-5.96, 3.46, 8.98], [-6.63, 0.79, 9.0], [-8.17, 4.37, 10.28], [-9.21, 1.62, 10.42], [-5.87, 5.19, 11.65], [-6.59, 2.42, 11.66], [-7.5, 4.13, 12.21], [-5.0, 1.39, 12.21], [-8.39, 0.37, 12.75], [-9.13, 3.08, 12.75], [-5.74, 1.16, 14.03], [-6.76, 3.89, 14.07], [-8.37, 1.98, 15.34], [-9.11, 4.69, 15.35], [-5.0, 0.93, 15.89], [-7.5, 3.67, 15.89], [-5.89, 2.65, 16.43], [-6.63, 5.36, 16.44], [-8.24, 3.44, 17.71], [-9.26, 0.69, 17.75], [-5.87, 4.26, 19.02], [-6.61, 1.48, 19.03], [-7.53, 3.22, 19.48], [-5.0, 0.47, 19.5], [-8.47, 4.86, 20.26], [-9.06, 2.07, 20.26], [-5.78, 0.16, 21.37], [-6.74, 2.94, 21.39], [-9.7, 4.94, 24.36], [-9.38, 2.63, 22.99], [-10.5, 4.15, 22.61], [-7.56, 1.63, 22.97], [-5.97, 0.18, 25.38], [-6.84, 3.54, 23.85], [-7.99, 2.0, 25.73], [-1.79, 4.76, 6.66], [-3.51, 2.9, 7.91], [-4.15, 0.16, 7.97], [-14.99, 1.8, 8.6], [-2.52, 4.57, 8.4], [-0.96, 3.46, 8.98], [-1.63, 0.79, 9.0], [-3.17, 4.37, 10.28], [-4.21, 1.62, 10.42], [-0.87, 5.19, 11.65], [-1.59, 2.42, 11.66], [-2.5, 4.13, 12.21], [-0.0, 1.39, 12.21], [-3.39, 0.37, 12.75], [-4.13, 3.08, 12.75], [-0.74, 1.16, 14.03], [-1.76, 3.89, 14.07], [-3.37, 1.98, 15.34], [-4.11, 4.69, 15.35], [-0.0, 0.93, 15.89], [-2.5, 3.67, 15.89], [-0.89, 2.65, 16.43], [-1.63, 5.36, 16.44], [-3.24, 3.44, 17.71], [-4.26, 0.69, 17.75], [-0.87, 4.26, 19.02], [-1.61, 1.48, 19.03], [-2.52, 3.21, 19.5], [-14.98, 0.46, 19.5], [-3.5, 4.86, 20.27], [-4.09, 2.09, 20.24], [-0.73, 0.27, 21.37], [-2.08, 3.18, 21.6], [-4.14, 4.95, 23.55], [-4.56, 2.33, 23.01], [-5.35, 4.0, 22.35], [-2.65, 1.49, 23.05], [-2.23, 0.28, 25.45], [-2.03, 3.3, 24.39], [-4.1, 2.1, 25.79], [-11.79, 4.76, 6.66], [-13.51, 2.9, 7.91], [-14.15, 0.16, 7.97], [-9.99, 1.8, 8.6], [-12.52, 4.57, 8.4], [-10.96, 3.46, 8.98], [-11.63, 0.79, 9.0], [-13.17, 4.37, 10.28], [-14.21, 1.62, 10.42], [-10.87, 5.19, 11.65], [-11.59, 2.42, 11.66], [-12.5, 4.13, 12.21], [-10.0, 1.39, 12.21], [-13.39, 0.37, 12.75], [-14.13, 3.08, 12.75], [-10.74, 1.16, 14.03], [-11.76, 3.89, 14.07], [-13.37, 1.98, 15.34], [-14.11, 4.69, 15.35], [-10.0, 0.93, 15.89], [-12.5, 3.67, 15.89], [-10.89, 2.65, 16.43], [-11.63, 5.36, 16.44], [-13.24, 3.44, 17.71], [-14.26, 0.69, 17.75], [-10.87, 4.26, 19.02], [-11.61, 1.48, 19.03], [-12.51, 3.22, 19.51], [-10.0, 0.46, 19.52], [-13.44, 4.88, 20.22], [-14.06, 2.09, 20.18], [-10.68, 0.22, 21.46], [-11.8, 3.03, 21.51], [-14.97, 5.26, 24.04], [-14.56, 2.88, 22.59], [-0.89, 4.28, 22.68], [-12.89, 1.82, 23.09], [-11.46, 1.37, 25.81], [-12.01, 3.66, 23.98], [-14.17, 2.54, 25.24], [-11.57, 1.65, 36.54], [-9.7, 4.39, 35.5], [-13.44, 1.65, 33.49], [-11.56, 4.39, 32.48], [-11.56, 1.65, 30.31], [-9.63, 4.42, 29.1], [-13.43, 1.67, 27.2], [-11.43, 4.57, 26.01], [-0.32, 1.65, 36.54], [-13.45, 4.39, 35.5], [-2.19, 1.65, 33.49], [-0.31, 4.39, 32.48], [-0.32, 1.65, 30.28], [-13.43, 4.4, 29.12], [-2.3, 1.62, 27.33], [-0.36, 4.33, 26.06], [-4.07, 1.65, 36.54], [-2.2, 4.39, 35.5], [-5.94, 1.65, 33.49], [-4.06, 4.39, 32.48], [-4.08, 1.64, 30.34], [-2.24, 4.37, 29.22], [-5.96, 1.64, 27.2], [-4.03, 4.32, 25.76], [-7.82, 1.65, 36.54], [-5.95, 4.39, 35.5], [-9.69, 1.65, 33.49], [-7.81, 4.39, 32.48], [-7.82, 1.66, 30.34], [-5.93, 4.37, 29.18], [-9.67, 1.71, 27.3], [-7.79, 4.33, 25.9]], "relaxed_positions_A": [[-6.79, 4.76, 6.66], [-8.51, 2.9, 7.91], [-9.15, 0.16, 7.97], [-4.99, 1.8, 8.6], [-7.52, 4.57, 8.4], [-5.96, 3.46, 8.98], [-6.63, 0.79, 9.0], [-8.17, 4.37, 10.28], [-9.21, 1.62, 10.42], [-5.87, 5.19, 11.65], [-6.59, 2.42, 11.66], [-7.5, 4.13, 12.21], [-5.0, 1.39, 12.21], [-8.39, 0.37, 12.75], [-9.13, 3.08, 12.75], [-5.74, 1.16, 14.03], [-6.76, 3.89, 14.07], [-8.37, 1.98, 15.34], [-9.11, 4.69, 15.35], [-5.0, 0.93, 15.89], [-7.5, 3.67, 15.89], [-5.89, 2.65, 16.43], [-6.63, 5.36, 16.44], [-8.24, 3.44, 17.71], [-9.26, 0.69, 17.75], [-5.87, 4.26, 19.02], [-6.61, 1.48, 19.03], [-7.33, 3.18, 19.44], [-4.89, 0.53, 19.69], [-9.05, 2.92, 20.28], [-9.37, 2.91, 25.42], [-6.06, -0.02, 21.62], [-6.78, 2.8, 21.43], [-8.86, 5.35, 25.81], [-8.47, 3.57, 27.62], [-9.72, 5.42, 22.76], [-8.91, 2.74, 22.42], [-5.47, -0.09, 25.64], [-6.73, 3.63, 23.84], [-7.17, 1.81, 26.43], [-1.79, 4.76, 6.66], [-3.51, 2.9, 7.91], [-4.15, 0.16, 7.97], [-14.99, 1.8, 8.6], [-2.52, 4.57, 8.4], [-0.96, 3.46, 8.98], [-1.63, 0.79, 9.0], [-3.17, 4.37, 10.28], [-4.21, 1.62, 10.42], [-0.87, 5.19, 11.65], [-1.59, 2.42, 11.66], [-2.5, 4.13, 12.21], [0.0, 1.39, 12.21], [-3.39, 0.37, 12.75], [-4.13, 3.08, 12.75], [-0.74, 1.16, 14.03], [-1.76, 3.89, 14.07], [-3.37, 1.98, 15.34], [-4.11, 4.69, 15.35], [0.0, 0.93, 15.89], [-2.5, 3.67, 15.89], [-0.89, 2.65, 16.43], [-1.63, 5.36, 16.44], [-3.24, 3.44, 17.71], [-4.26, 0.69, 17.75], [-0.87, 4.26, 19.02], [-1.61, 1.48, 19.03], [-2.44, 3.17, 19.49], [-14.87, 0.5, 19.62], [-3.87, 3.5, 20.8], [-1.49, 2.51, 21.38], [-1.24, -0.27, 22.0], [-0.54, 2.43, 23.66], [-3.9, 4.04, 23.62], [-5.04, 2.85, 25.76], [-5.34, 3.84, 22.26], [-2.3, 1.27, 22.92], [-1.2, -0.75, 27.12], [-1.87, 2.81, 25.74], [-3.3, 0.91, 26.27], [-11.79, 4.76, 6.66], [-13.51, 2.9, 7.91], [-14.15, 0.16, 7.97], [-9.99, 1.8, 8.6], [-12.52, 4.57, 8.4], [-10.96, 3.46, 8.98], [-11.63, 0.79, 9.0], [-13.17, 4.37, 10.28], [-14.21, 1.62, 10.42], [-10.87, 5.19, 11.65], [-11.59, 2.42, 11.66], [-12.5, 4.13, 12.21], [-10.0, 1.39, 12.21], [-13.39, 0.37, 12.75], [-14.13, 3.08, 12.75], [-10.74, 1.16, 14.03], [-11.76, 3.89, 14.07], [-13.37, 1.98, 15.34], [-14.11, 4.69, 15.35], [-10.0, 0.93, 15.89], [-12.5, 3.67, 15.89], [-10.89, 2.65, 16.43], [-11.63, 5.36, 16.44], [-13.24, 3.44, 17.71], [-14.26, 0.69, 17.75], [-10.87, 4.26, 19.02], [-11.61, 1.48, 19.03], [-12.27, 3.21, 19.65], [-9.93, 0.47, 19.65], [-12.3, 5.13, 21.12], [-13.97, 3.01, 20.5], [-13.16, -0.24, 25.87], [-11.35, 2.48, 21.51], [-16.5, 5.13, 24.68], [-13.95, 4.39, 23.46], [0.05, 3.66, 21.97], [-12.35, 0.98, 22.72], [-11.02, 1.01, 26.1], [-12.66, 2.89, 25.46], [-14.74, 1.71, 26.21], [-10.63, 1.45, 36.73], [-8.75, 4.19, 35.69], [-12.5, 1.45, 33.68], [-10.62, 4.19, 32.67], [-10.69, 1.45, 30.56], [-8.77, 4.22, 29.68], [-12.82, 1.47, 27.36], [-11.02, 4.37, 25.59], [0.62, 1.45, 36.73], [-12.5, 4.19, 35.69], [-1.25, 1.45, 33.68], [0.63, 4.19, 32.67], [0.57, 1.48, 30.56], [-12.45, 4.2, 29.61], [-1.52, 1.42, 27.5], [0.18, 3.8, 25.33], [-3.13, 1.45, 36.73], [-1.25, 4.19, 35.69], [-5.0, 1.45, 33.68], [-3.12, 4.19, 32.67], [-3.13, 1.46, 30.57], [-1.24, 4.23, 29.53], [-5.19, 1.36, 27.44], [-3.42, 4.31, 25.72], [-6.88, 1.45, 36.73], [-5.0, 4.19, 35.69], [-8.75, 1.45, 33.68], [-6.87, 4.19, 32.67], [-6.92, 1.43, 30.62], [-4.91, 4.17, 29.71], [-9.21, 1.52, 27.31], [-7.11, 3.95, 25.87]], "largest_force_eV_per_A": 0.065}, "notes_on_the_results": {"warnings": ["ZnSnF₆'s bare levels, and so the dipole, are those of its partly filled plane, and may be far from a real surface's. So may the line-up, where the crystals hardly bond.", "The joined cell has rearranged, moving an atom of F in ZnSnF₆ by 5.4 Å and an atom of Ho in Ho by 1.2 Å, and another search could end elsewhere.", "The crystals have begun to react or mix, and the values include that. These atoms have lost at least half of their shortest bonds to their own crystal, and are bonded to the other: 13 F of ZnSnF₆ (from Sn to Ho), 4 F of ZnSnF₆ (from Zn to Ho), 1 Zn of ZnSnF₆ (from F to Ho) and 1 Sn of ZnSnF₆ (from F to Ho).", "The 4f electrons of Ho are held in the core, as for a trivalent atom. The earlier builds, which ran the first relaxations and any first HSE06 run, had pslibrary's PAW files with an added f projector that was set by agreement with VASP."]}, "run_times": ["structure search with the learned potential PET-MAD and D3 (152 atoms): 469 s on 16 vCPUs (AMD EPYC).", "r²SCAN+rVV10 potentials and edges of a bulk crystal in our DFT code (8 atoms): 4 s on 16 vCPUs (AMD EPYC).", "HSE06 band edges of a bulk crystal in our DFT code (8 atoms): 13 s on 16 vCPUs (AMD EPYC).", "r²SCAN+rVV10 relaxation of a slab in our DFT code, 5 runs (32 to 152 atoms): 134 to 2,734 s each on 16 vCPUs (AMD EPYC, Intel Xeon).", "r²SCAN+rVV10 single point of a slab in our DFT code, 3 runs (32 to 152 atoms): 89 to 211 s each on 16 vCPUs (AMD EPYC, Intel Xeon).", "r²SCAN+rVV10 single point of a slab in our DFT code, 2 runs (120 to 152 atoms): 240 to 650 s each on 16 vCPUs (Intel Xeon).", "r²SCAN+rVV10 single point of a slab in our DFT code (32 atoms): 56 s on 8 vCPUs (AMD EPYC).", "potentials and band edges of a bulk crystal in our DFT code, in r²SCAN+rVV10 (8 atoms): 5 s on 16 vCPUs (AMD EPYC).", "HSE06 band edges of ZnSnF₆, at listed points and over the zone, in our DFT code (8 atoms): 13 s on 16 vCPUs (AMD EPYC)."]}